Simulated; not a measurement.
{"material": "Fddd TiSi₂(111) on I-42m Zr₃GeO₈(103)", "family": "metals on semiconductors and insulators", "design": {"substrate": "Zr3GeO8", "film": "TiSi2", "fit": 1}, "method": "One abrupt interface between two stoichiometric slabs in vacuum, at 0 K, with the film strained to the substrate. Indices are on the axes of each space group's standard setting. Each crystal was relaxed beforehand in r²SCAN+rVV10 in VASP. The learned potential PET-MAD ranked its faces and endings, and with D3 chose the arrangement, and but for magnetic metals and some other magnets set the film's thinning and inner displacements and each slab's far face, which DFT holds as they are. r²SCAN+rVV10 in our DFT code (PAW, 480 eV, dipole correction) relaxed up to 6 Å on each side of the interface, and the same atoms of each slab alone, for up to three pairs of endings. The values are those of the pair with the highest work of separation less the cost of its two cuts, which is the potential's less what the bare slabs gain in DFT. Band edges are those of the unstrained bulk crystals in HSE06, plus any spin–orbit shift from r²SCAN in VASP, lined up by the atoms' potentials in each slab's middle, and followed to the interface along any field there.", "check_against_measurements": {"summary": "The barriers were compared with published measurements on 249 pairs, whatever face was measured and with a pair's two barriers related by its measured gap, and were 0.45 eV off for electrons and 0.53 for holes (root mean square), with the largest misses on wide gaps. Their differences between two substrates under one metal beat predicting none, though for electrons only narrowly without the gaps of over 5 eV, but those between two metals on one substrate didn't: they were 0.44 eV off against 0.38, though 70% of those measured at 0.2 eV or more had the right sign. The works were compared with those of 62 pairs, mostly from liquid drops on ceramics or glass and then raised by 28% (the median by which the solid metals' calculated surface energies exceed their liquids' measured surface tensions), and were 0.76 J/m² too high on average, most of all on nitrides, SiC and diamond, and their differences were worse than predicting none (1.04 against 0.54 J/m²). The dipole is unchecked. Where two metals' barriers were calculated to differ by 0.65 eV or more, the measured difference was typically a third of that, so a ranking of metals is the calculation's, and may not hold in real contacts. The 25 electron barriers that were calculated at 0.6 eV or less, with 1.5 eV or more for holes, were 0.5 eV too low on average. About a fifth of the library was added after this comparison: most of its magnets, ordered alloys and semimetals, every crystal of over 24 atoms, and those with Pr, Nd or a noble gas. Eleven electron barriers with those metals, seven of them Cr's, were then 0.77 eV off, or 0.43 without Cr on BN, which was 2.2 eV too low. Three more were stopped unfinished.", "properties": {"electron barrier": {"bar": "missed, with an error in a change of substrate of 0.63 eV, against a bar of 0.40 and 1.31 for predicting no change", "least_change_taken_as_resolved": "0.65 eV"}, "hole barrier": {"bar": "missed, with an error in a change of substrate of 0.80 eV, against a bar of 0.40 and 1.71 for predicting no change", "least_change_taken_as_resolved": "0.8 eV"}}, "failed": {"a barrier's change between two metals on one substrate": "an error of 0.44 eV, against a bar of 0.40 and 0.38 for predicting no change", "work of separation": "an error in a change of 1.04 J/m², against a bar of 0.45 and 0.54 for predicting no change"}}, "known_limit": "Against measurements of liquid metals on crystals with a gap, this method's works of separation did worse than predicting no change. They are those of ideal, clean faces, and can be many times the measured ones, above all on diamond, SiC and nitrides. Our DFT code often warns that a k-mesh, which is shifted off Γ, lacks the crystal's symmetry. For 107 bulk crystals with that warning, the HSE06 gaps were within 0.1 eV of VASP's. Its effect on the slabs is untested.", "warnings": ["Nothing tests how far the two crystals would react in time, or whether this interface could be grown. Other faces, endings or oxygen contents can give very different values."], "caution": "Some of these results are doubtful; see the notes after them.", "substrate": {"formula": "Zr3GeO8", "space_group": "I-42m", "lattice_lengths_A": [5.009, 5.009, 10.454], "face": "(103)", "cells_in_the_ending": 1, "outer_planes_before_relaxing": "GeO, O at 0.3 Å, ZrO₂ at 0.8 Å, ZrO₂ at 1.6 Å", "on_the_relaxed_bare_face": "each element's outermost atom lies at a depth of 0.0 Å for O, 0.7 Å for Ge and 1.1 Å for Zr", "hse06_gap_eV": 5.72, "r2scan_rvv10_gap_without_spin_orbit_coupling_eV": 4.58, "spin_orbit_coupling_included": true, "bare_ionisation_energy_eV": 8.79, "bare_electron_affinity_eV": 3.08}, "film": {"formula": "TiSi2", "space_group": "Fddd", "lattice_lengths_A": [4.777, 8.226, 8.508], "face": "(111)", "cells_in_the_ending": 1, "outer_planes_before_relaxing": "Si, Si at 0.9 Å, Ti at 1.3 Å, Ti at 2.2 Å (the cut goes through a plane of Si₂, and leaves it partly filled, with Si)", "on_the_relaxed_bare_face": "each element's outermost atom lies at a depth of 0.0 Å for Si and 1.0 Å for Ti", "note": "The lattice lengths are the unstrained crystal's, and the bare levels the strained film's.", "bare_work_function_eV": 4.6}, "fit": "2 cells of TiSi₂(111) on 1 of Zr₃GeO₈(103), with [10-1] along [010], in 45.8 Å² and 132 atoms; the film is strained by +2.8% and −0.8% in the plane and −0.3% along its normal", "values": {"electron_barrier_eV": 1.37, "hole_barrier_eV": 4.34, "work_of_separation_J_per_m2": 1.78, "shortest_distance_across_A": 1.69, "interface_dipole_eV": 0.14}, "standard_errors": {}, "definitions": {"electron_barrier_eV": "The substrate's conduction edge less the Fermi level.", "hole_barrier_eV": "The Fermi level less the substrate's valence edge.", "work_of_separation_J_per_m2": "The energy to part the interface into two relaxed slabs, with the film still strained.", "shortest_distance_across_A": "The shortest distance between an atom of the substrate and one of the film.", "interface_dipole_eV": "How far joining raises the film's levels against the substrate's, from where a common vacuum level puts them."}, "search": ["the learned potential PET-MAD, with D3's dispersion, relaxed 64 placings of 2 pairs of endings, and has a work of separation of 2.15 J/m² for this one", "Zr₃GeO₈ ends, before relaxing and in one cell of its face, in GeO, O at 0.3 Å, ZrO₂ at 0.8 Å, ZrO₂ at 1.6 Å", "TiSi₂ ends, before relaxing and in one cell of its face, in Si, Si at 0.9 Å, Ti at 1.3 Å, Ti at 2.2 Å (the cut goes through a plane of Si₂, and leaves it partly filled, with Si)"], "other_endings": ["in the same DFT with Zr₃GeO₈ ending in ZrO₂, ZrO₂ at 0.9 Å, ZrO₂ at 1.8 Å, GeO at 2.3 Å, which ranks 0.52 J/m² behind: electron barrier 1.47 eV, hole barrier 4.25 eV, dipole +1.18 eV and work of separation 1.26 J/m², with a bare ionisation energy of 7.67 eV for Zr₃GeO₈ and Si–O nearest across (its joined cell's furthest atom, of Si, moved 0.86 Å)"], "bonding": "shortest distance across 1.69 Å (Si–O, the film's atom first); contacts within 1.17 times their covalent radii and 0.7 Å of both atoms' shortest: Si–O 8.7 per nm² at 1.69–1.75 Å, Ti–O 2.2 per nm² at 2.15 Å, Si–Ge 2.2 per nm² at 2.38 Å, Ti–Ge 4.4 per nm² at 2.56–2.72 Å, Si–Zr 2.2 per nm² at 3.02 Å", "structure": {"cell_A": [[5.009, 0.0, 0.0], [-2.504, 9.153, 0.0], [0.0, 0.0, 48.0]], "symbols": "O O Zr O Zr O Zr O O O Ge O O O Zr O Zr O Zr O O O Ge O O O Zr O Zr O Zr O O O Ge O O O Zr O Zr O Zr O O O Ge O O O Zr O Zr O Zr O O O Ge O O O Zr O Zr O Zr O O O Ge O O O Zr O Zr O Zr O O O Ge O Si Si Ti Ti Si Si Si Si Ti Ti Si Si Si Si Ti Ti Si Si Si Si Ti Ti Si Si Si Si Ti Ti Si Si Si Si Ti Ti Si Si Si Si Ti Ti Si Si Si Si Ti Ti Si Si", "substrate_atoms": 84, "positions_from_the_learned_potential_A": [[3.9, 3.36, 6.57], [3.21, 0.07, 6.59], [2.64, 1.9, 7.13], [-1.34, 6.22, 7.62], [-0.11, 7.8, 7.81], [1.05, 0.42, 7.74], [-0.22, 4.39, 8.06], [1.07, 6.04, 8.18], [1.4, 3.06, 8.31], [3.75, 1.91, 8.85], [-0.02, 0.64, 9.1], [1.38, 8.4, 9.25], [-1.09, 7.79, 9.66], [3.51, 4.46, 9.61], [2.48, 6.26, 9.63], [0.95, 1.23, 10.43], [2.43, 2.82, 10.47], [1.13, 4.55, 10.53], [0.06, 8.34, 11.26], [3.43, 1.03, 11.29], [1.57, 7.02, 11.39], [-1.03, 6.24, 11.74], [0.01, 4.84, 11.89], [3.94, 3.43, 12.05], [1.52, 2.65, 12.39], [-1.52, 8.66, 12.52], [0.0, 1.3, 12.6], [1.07, 5.19, 13.27], [2.5, 6.9, 13.32], [1.07, 8.61, 13.37], [2.5, 3.35, 14.04], [3.49, 5.14, 14.12], [4.02, 2.0, 14.25], [1.44, 1.22, 14.59], [-0.0, 8.96, 14.75], [-1.07, 7.54, 14.91], [1.52, 6.76, 15.25], [0.99, 3.62, 15.38], [-0.0, 5.41, 15.47], [3.57, 0.15, 16.13], [0.0, 1.86, 16.18], [3.57, 3.57, 16.23], [2.5, 7.46, 16.9], [0.99, 0.1, 16.98], [-0.99, 6.11, 17.11], [1.44, 5.33, 17.45], [2.5, 3.91, 17.61], [1.44, 2.5, 17.77], [4.02, 1.72, 18.11], [0.99, 7.73, 18.24], [2.5, 0.37, 18.33], [3.57, 4.26, 18.99], [0.0, 5.97, 19.04], [-1.44, 7.68, 19.09], [0.0, 2.42, 19.76], [0.99, 4.21, 19.84], [1.52, 1.07, 19.97], [3.94, 0.29, 20.31], [2.5, 8.03, 20.47], [1.44, 6.61, 20.63], [-0.99, 5.81, 20.95], [3.5, 2.7, 21.11], [2.49, 4.46, 21.15], [-1.44, 8.3, 21.88], [2.52, 0.95, 21.88], [1.09, 2.71, 21.95], [0.04, 6.5, 22.52], [0.99, 8.31, 22.84], [1.67, 5.33, 22.9], [-0.91, 4.46, 23.22], [0.07, 2.97, 23.37], [3.82, 1.72, 23.49], [1.4, 0.85, 23.71], [-1.21, 6.79, 24.1], [2.63, 8.46, 24.06], [1.26, 3.34, 24.67], [2.73, 5.06, 24.75], [1.62, 6.75, 25.36], [2.37, 1.56, 25.37], [3.56, 3.27, 25.64], [4.0, 0.32, 25.61], [-1.2, 8.91, 25.99], [0.98, 7.34, 26.97], [-1.12, 5.35, 26.72], [4.07, 0.54, 41.43], [-0.01, 7.96, 40.82], [3.79, 2.88, 40.51], [1.35, 1.03, 39.69], [3.87, 0.42, 39.1], [-1.12, 7.72, 38.36], [2.64, 2.63, 38.1], [0.23, 0.82, 37.12], [2.7, 0.17, 36.82], [4.0, 2.9, 35.91], [1.49, 2.29, 35.59], [4.02, 0.43, 34.66], [-0.97, 9.09, 34.4], [2.81, 2.67, 33.46], [0.3, 2.05, 33.15], [2.83, 0.17, 32.2], [-2.17, 8.74, 31.86], [1.6, 2.24, 31.0], [4.1, 1.8, 30.74], [-0.83, 9.07, 29.66], [1.7, 8.54, 29.36], [0.42, 2.13, 28.58], [2.89, 1.63, 28.32], [0.05, 0.28, 26.97], [2.82, 5.12, 41.43], [1.24, 3.38, 40.82], [2.54, 7.46, 40.51], [0.1, 5.6, 39.69], [2.62, 4.99, 39.1], [0.14, 3.14, 38.36], [1.39, 7.21, 38.1], [-1.03, 5.39, 37.12], [1.45, 4.74, 36.82], [2.75, 7.48, 35.91], [0.24, 6.86, 35.59], [2.76, 5.01, 34.66], [0.28, 4.52, 34.4], [1.56, 7.24, 33.46], [-0.95, 6.62, 33.15], [1.59, 4.77, 32.21], [-0.92, 4.15, 31.97], [0.41, 6.92, 30.95], [3.0, 6.43, 30.78], [0.28, 4.35, 29.85], [2.85, 3.89, 29.6], [-0.94, 6.54, 28.45], [1.6, 5.96, 28.84], [-0.69, 3.76, 27.05]], "relaxed_positions_A": [[3.9, 3.36, 6.57], [3.21, 0.07, 6.59], [2.64, 1.9, 7.13], [-1.34, 6.22, 7.62], [-0.11, 7.8, 7.81], [1.05, 0.42, 7.74], [-0.22, 4.39, 8.06], [1.07, 6.04, 8.18], [1.4, 3.06, 8.31], [3.75, 1.91, 8.85], [-0.02, 0.64, 9.1], [1.38, 8.4, 9.25], [-1.09, 7.79, 9.66], [3.51, 4.46, 9.61], [2.48, 6.26, 9.63], [0.95, 1.23, 10.43], [2.43, 2.82, 10.47], [1.13, 4.55, 10.53], [0.06, 8.34, 11.26], [3.43, 1.03, 11.29], [1.57, 7.02, 11.39], [-1.03, 6.24, 11.74], [0.01, 4.84, 11.89], [3.94, 3.43, 12.05], [1.52, 2.65, 12.39], [-1.52, 8.66, 12.52], [0.0, 1.3, 12.6], [1.07, 5.19, 13.27], [2.5, 6.9, 13.32], [1.07, 8.61, 13.37], [2.5, 3.35, 14.04], [3.49, 5.14, 14.12], [4.02, 2.0, 14.25], [1.44, 1.22, 14.59], [0.0, 8.96, 14.75], [-1.07, 7.54, 14.91], [1.52, 6.76, 15.25], [0.99, 3.62, 15.38], [0.0, 5.41, 15.47], [3.57, 0.15, 16.13], [0.0, 1.86, 16.18], [3.57, 3.57, 16.23], [2.5, 7.46, 16.9], [0.99, 0.1, 16.98], [-0.99, 6.11, 17.11], [1.44, 5.33, 17.45], [2.5, 3.91, 17.61], [1.44, 2.5, 17.77], [4.02, 1.72, 18.11], [0.99, 7.73, 18.24], [2.5, 0.37, 18.33], [3.57, 4.26, 18.99], [0.0, 5.97, 19.04], [-1.44, 7.68, 19.09], [0.0, 2.42, 19.76], [0.99, 4.21, 19.84], [1.52, 1.07, 19.97], [3.94, 0.29, 20.31], [2.5, 8.03, 20.47], [1.44, 6.61, 20.63], [-0.99, 5.8, 20.94], [3.48, 2.7, 21.07], [2.48, 4.47, 21.2], [-1.43, 8.29, 21.86], [2.52, 0.95, 21.92], [1.07, 2.71, 21.94], [0.01, 6.51, 22.54], [0.98, 8.3, 22.83], [1.63, 5.34, 22.91], [-0.97, 4.44, 23.19], [0.04, 2.98, 23.36], [3.83, 1.7, 23.45], [1.4, 0.84, 23.71], [-1.24, 6.79, 24.1], [2.59, 8.47, 24.11], [1.22, 3.34, 24.65], [2.7, 5.07, 24.81], [1.61, 6.76, 25.38], [2.29, 1.56, 25.41], [3.52, 3.23, 25.64], [3.92, 0.33, 25.59], [-1.3, 8.91, 25.98], [0.95, 7.37, 27.01], [-1.15, 5.29, 26.7], [4.09, 0.51, 41.48], [0.01, 7.93, 40.88], [3.81, 2.85, 40.56], [1.36, 1.0, 39.75], [3.89, 0.39, 39.15], [-1.1, 7.69, 38.42], [2.66, 2.6, 38.16], [0.24, 0.79, 37.18], [2.71, 0.14, 36.88], [4.01, 2.87, 35.96], [1.51, 2.26, 35.65], [4.03, 0.4, 34.72], [-0.96, 9.06, 34.45], [2.82, 2.64, 33.51], [0.31, 2.02, 33.2], [2.84, 0.15, 32.24], [-2.16, 8.72, 31.91], [1.61, 2.22, 31.04], [4.12, 1.77, 30.78], [-0.86, 9.01, 29.68], [1.67, 8.5, 29.38], [0.39, 2.12, 28.59], [2.87, 1.56, 28.37], [-0.04, 0.29, 26.99], [2.83, 5.09, 41.48], [1.26, 3.35, 40.88], [2.56, 7.43, 40.56], [0.11, 5.57, 39.75], [2.63, 4.96, 39.15], [0.15, 3.11, 38.42], [1.41, 7.18, 38.16], [-1.01, 5.36, 37.18], [1.46, 4.71, 36.88], [2.76, 7.45, 35.96], [0.26, 6.83, 35.65], [2.78, 4.98, 34.72], [0.3, 4.49, 34.45], [1.57, 7.21, 33.51], [-0.94, 6.59, 33.2], [1.58, 4.74, 32.26], [-0.93, 4.13, 32.0], [0.42, 6.87, 30.99], [2.95, 6.34, 30.8], [0.27, 4.34, 29.86], [2.82, 3.85, 29.59], [-0.95, 6.48, 28.48], [1.58, 5.88, 28.76], [-0.63, 3.72, 27.01]], "largest_force_eV_per_A": 0.02}, "notes_on_the_results": {"warnings": ["The joined cell has rearranged, moving an atom of Ge in Zr₃GeO₈ by 1.3 Å, and another search could end elsewhere.", "The crystals have begun to react or mix, and the values include that. These atoms have lost at least half of their shortest bonds to their own crystal, and are bonded to the other: 2 O of Zr₃GeO₈ (from Ge to Si) and 1 Ge of Zr₃GeO₈ (from O to Si)."]}, "run_times": ["structure search with the learned potential PET-MAD and D3 (132 atoms): 550 s on 16 vCPUs (AMD EPYC).", "r²SCAN+rVV10 potentials and edges of a bulk crystal in our DFT code (12 atoms): 9 s on 16 vCPUs (Intel Xeon).", "HSE06 band edges of a bulk crystal in our DFT code (12 atoms): 13 s on 16 vCPUs (AMD EPYC).", "r²SCAN+rVV10 relaxation of a slab in our DFT code, 5 runs (48 to 132 atoms): 44 to 869 s each on 16 vCPUs (AMD EPYC, Intel Xeon).", "r²SCAN+rVV10 single point of a slab in our DFT code, 5 runs (48 to 132 atoms): 32 to 643 s each on 16 vCPUs (AMD EPYC, Intel Xeon)."]}